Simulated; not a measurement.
{"formula": "RaCaOsO6", "space_group": "P312", "property": "Bader charges", "method": {"name": "r²SCAN, with Bader's analysis of the density", "program": "our DFT code", "known_error": "In our tests on over 100 crystals, our DFT code's and VASP's mean charges of an element differed by 0.01 e in the median, and by about 0.3 e at most, in perchlorates, where our DFT code's match a calculation with all the electrons."}, "notes": ["A Bader charge is not an oxidation state: in a salt it's usually smaller, and in an alloy it also counts how the atoms share the space.", "Our own script averages the atoms' charges, and gives any maximum of the density on a bond between two like atoms of a non-metal or metalloid to those atoms.", "The values leave out spin–orbit coupling.", "The remaining notes are on the crystal's structure and ground state.", "Nearly all the compounds of Ra from which the hull is built are copies of like elements' compounds, so a missing competing phase is likelier than usual.", "The gap in r²SCAN is typically 20 to 30% too narrow, by our tests."], "values": {"mean_charges_e": {"Ra": 1.75, "Ca": 1.6, "Os": 2.99, "O": -1.06}, "mean_basin_volumes_Å3": {"Ra": 30.8, "Ca": 11.9, "Os": 8.9, "O": 16.8}}, "structure": {"cell": {"a": 5.647, "c": 5.593}, "sites": [["Ra", "1a", 0, 0, 0], ["Ca", "1d", "1/3", "2/3", 0.5], ["Os", "1f", "2/3", "1/3", 0.5], ["O", "6l", 0.4094, 0.0572, 0.6914]], "relaxed_in": "r²SCAN", "starting_structure": "a guess, made by putting other elements into another crystal's structure, with its cell estimated from like compounds, by learned potentials and a fit to DFT's volumes"}, "ground_state": {"method": "r²SCAN", "program": "our DFT code", "energy_above_hull_meV_per_atom": 20, "magnetic_order": "none"}, "run_times": {"this_property": ["Our DFT code, r²SCAN single point with Bader charges (9 atoms, 7×7×7 k-mesh): 32 s on 4 vCPUs (Intel Xeon)."]}}